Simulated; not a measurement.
{"formula": "NaCm(CO3)2", "space_group": "Pmc2_1", "property": "magnetic ordering temperature, exchange couplings and magnons", "method": {"name": "r²SCAN fit to collinear orders' energies, with a classical Monte Carlo", "program": "The DFT code and UppASD 6.0.2", "known_error": "Our tests had too few crystals with such spins to give its error."}, "notes": ["The couplings are from the energies of collinear orders, with the relaxed crystal held. 17 runs were made, in cells of up to 40 atoms. The k-meshes have 24 to 48 points.", "The Curie–Weiss temperature is much rougher than an ordering temperature, and can have the wrong sign where couplings compete.", "With the same couplings, quantum spins S would have mean-field and Curie–Weiss temperatures (S + 1)/S times as large as these classical ones.", "The remaining notes are on the crystal's structure and ground state.", "Nearly all the compounds of Cm from which the hull is built are copies of like elements' compounds, so a missing competing phase is likelier than usual.", "The gap in r²SCAN is typically 20 to 30% too narrow, by our tests.", "With spin–orbit coupling a gap in r²SCAN is usually too narrow, so it needn't be nearer the real one than the gap without.", "r²SCAN can choose the wrong magnetic order, or give one to a crystal that really has none."], "caution": "The crystal's structure or ground state is in some doubt; see the notes after the results.", "values": {"neel_temperature_K": null}, "structure": {"cell": {"a": 5.115, "b": 6.348, "c": 7.035}, "sites": [["Na", "2a", 0, 0.0219, 0], ["Cm", "2b", 0.5, 0.3657, 0.2989], ["C", "2a", 0, 0.4678, 0.9701], ["C", "2b", 0.5, 0.0854, 0.7153], ["O", "2a", 0, 0.3544, 0.3846], ["O", "2b", 0.5, 0.2699, 0.6367], ["O", "4c", 0.2207, 0.3787, 0.0065], ["O", "4c", 0.2869, 0.0112, 0.2525]], "relaxed_in": "r²SCAN", "starting_structure": "a guess, made by putting other elements into another crystal's structure, with its cell estimated from like compounds, by learned potentials and a fit to DFT's volumes"}, "ground_state": {"method": "r²SCAN", "program": "dft", "energy_above_hull_meV_per_atom": 0, "magnetic_order": "antiferromagnetic"}, "notes_on_the_results": {"notes": ["Because of the f moments of Cm, none of the figures below is given as a value.", "They are fitted to E = −Σ J e·e over pairs of unit vectors, so a positive J favours parallel spins. There are 7 couplings, out to 7.8 Å, which take in those of longer bonds. Of the couplings, 2 are too small to tell from none, and taken as none. The fit misses the energies by 0.00 meV per spin, where those energies span 2.2 meV per spin. The spins are Cm 7.0 μB, by the orders' net moments. Spin–orbit coupling is left out, and the functional describes the f moments of Cm badly, so what follows may be far from the truth.", "The chief couplings in meV, each with the first atom's number of such neighbours and how their spins lie: Cm–Cm −0.73 (2 at 3.91 Å, opposed), −0.33 (2 at 5.11 Å, opposed), −0.05 (2 at 5.82 Å, opposed), −0.02 (2 at 6.35 Å, parallel), −0.03 (4 at 6.44 Å, parallel).", "All of one atom's couplings add up to: Cm +2.06 meV. In such a sum each counts as positive where it favours this order. In the model, parallel spins lie 2.2 meV per spin above this order, with the structure held.", "In the model this order is stable against every small turn, so no spiral, canting or other order lies lower.", "In a classical Monte Carlo (UppASD) it orders at 4.2 K, against 8.0 K in mean field. The Curie–Weiss temperature is −9.2 K for these classical spins.", "Magnons, by UppASD's linear spin-wave theory without anisotropy: their band is 0.60 meV wide, and long waves travel at 0.27 km/s in the fastest direction and 0.09 in the slowest.", "The remaining notes are on the crystal's structure and ground state.", "The ground state's band edges weren't searched for again with spin–orbit coupling, so its gap with that may be too wide."]}, "run_times": {"this_property": ["r²SCAN single point, 15 runs (40 atoms, spin-polarised): from 17 s to 86 s (both of those: 24 k-points) on 16 vCPUs, summing to 12 min.", "r²SCAN single point, 2 runs (20 atoms, 48 k-points, spin-polarised): 78 to 93 s each on 4 vCPUs (Intel Xeon).", "UppASD, classical Heisenberg Monte Carlo temperature scan with the model's ground state and spin waves (4 spins and 24 couplings per cell, supercells of some thousands of spins): 25 s on 16 vCPUs (AMD EPYC).", "Together these used 3.5 vCPU-hours."]}}